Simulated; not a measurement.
{"formula": "AlPSe4", "space_group": "I222", "property": "effective masses", "method": {"name": "r²SCAN+rVV10 without spin–orbit coupling or phonons, as the bare bands' conductivity masses, averaged over each edge's carriers at 300 K", "program": "The DFT code and BoltzTraP2 26.3.1", "known_error": "In our tests against HSE06 with spin–orbit coupling, r²SCAN's mean masses were 8% off for the electrons of 12 semiconductors and 13% off for the holes of nine, which were mostly too light."}, "notes": ["A carrier's mass is the harmonic mean over directions.", "The distance to the next band is the least at one k-point, among the states within 0.1 eV of the edge.", "Coordinates of k are in the reciprocal axes of the conventional cell.", "The remaining notes are on the crystal's structure and ground state.", "The gap in r²SCAN+rVV10 is typically 20 to 30% too narrow, by our tests."], "caution": "The crystal's structure or ground state is in some doubt; see the notes after the results.", "values": {"electron_mass_mₑ": 0.74, "electron_masses_by_direction_mₑ": {"along c": 0.55, "along b": 0.76, "along a": 1.1}, "electron_density_of_states_mass_mₑ": 0.75, "effective_density_of_conduction_states_at_300_K_per_cm3": 1.6e+19, "conduction_bottom_at": "zone-boundary point k = (0, 0, 1)", "distance_to_the_next_conduction_band_eV": 1.64, "hole_mass_mₑ": 1.6, "hole_masses_by_direction_mₑ": {"along b": 1.2, "along a": 1.6, "along c": 2.2}, "hole_density_of_states_mass_mₑ": 2.4, "effective_density_of_valence_states_at_300_K_per_cm3": 9.1e+19, "valence_top_at": "near k = (0, 0.62, 0)", "distance_to_the_next_valence_band_eV": 0.68}, "structure": {"cell": {"a": 5.965, "b": 6.012, "c": 9.348}, "sites": [["Al", "2a", 0, 0, 0], ["P", "2b", 0.5, 0, 0], ["Se", "8k", 0.2274, 0.287, 0.371]], "relaxed_in": "r²SCAN+rVV10", "starting_structure": "a guess, made by putting other elements into another crystal's structure, and relaxing or resizing it with learned potentials"}, "ground_state": {"method": "r²SCAN+rVV10", "program": "dft", "energy_above_hull_meV_per_atom": 18, "magnetic_order": "none"}, "notes_on_the_results": {"notes": ["The remaining notes are on the crystal's structure and ground state.", "The crystal lies 18 meV per atom above another structure of this formula, one built by analogy with a form of AlPS₄, in space group P-42c."]}, "run_times": {"this_property": ["r²SCAN+rVV10 single point with band energies, 2 runs (6 atoms, 72 k-points): 6 s (bands at 1 k-point) and 13 s (bands at 58 k-points) on 4 vCPUs (AMD EPYC).", "r²SCAN+rVV10 single point with band energies, 4 runs (6 atoms, 72 k-points): from 9 s to 13 s (both of those: bands at 320 k-points) on 16 vCPUs (AMD EPYC), summing to 43 s.", "BoltzTraP2, band interpolation and Boltzmann transport (6 atoms, 2 bands, 492 irreducible k-points): 4 s on 4 vCPUs (AMD EPYC).", "Together these used 13 vCPU-minutes."]}}